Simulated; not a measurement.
{"step": "CHCHCHCCH* → CHCHCHC* + CH*", "face": "CoSi(100)", "method": "r²SCAN+rVV10 single points in two plane-wave PAW programs, our DFT code and VASP 6.6.1 (at 600 eV, mostly on its GW or hard potentials, with real-space projectors and from a rough start in RPBE), on a saddle and the minima on its two sides, as rev-vdW-DF2 made them from a learned potential's path. They share the slab of 96 atoms, the k-mesh and the smearing. Both values are without spin, so that they can be compared. rev-vdW-DF2 found no moment at the saddle, though r²SCAN may have a lower, magnetic state. The minima needn't be the lowest states of the reactants and products, and a star marks what is adsorbed. This tests the programs, and says nothing of the functional's own error.", "bonded": {"before": "C to 2 Co and 1 Si (×2); C to 1 Co; C to 1 Co and 1 Si", "top": "C to 2 Co and 1 Si (×2); C to 1 Co; C to 1 Co and 1 Si", "after": "C to 2 Co and 2 Si; C to 2 Co and 1 Si; C to 1 Co and 1 Si"}, "top_above_the_minimum_before_it_eV": {"our DFT code": 1.286, "VASP": 1.287, "difference": "0.001 eV, 0.1% of their mean size"}, "top_above_the_minimum_after_it_eV": {"our DFT code": 1.01, "VASP": 1.009, "difference": "0.001 eV, 0.1% of their mean size"}, "run_times": ["r²SCAN+rVV10 single point on a slab in our DFT code, with a search for lower electronic states, 3 runs (105 atoms): 214 to 267 s each on 16 vCPUs (AMD EPYC)."]}